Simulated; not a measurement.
{"material": "Pna2₁ BeSiN₂(010) on P3₂21 CaIr₂P₂(10-10)", "family": "junctions of semiconductors and insulators", "design": {"substrate": "CaIr2P2", "film": "BeSiN2", "fit": 1}, "method": "One abrupt interface between two stoichiometric slabs in vacuum, at 0 K, with the film strained to the substrate. Indices are on the axes of each space group's standard setting. Each crystal was relaxed beforehand in r²SCAN+rVV10 in VASP. The learned potential PET-MAD ranked its faces and endings, and with D3 chose the arrangement, and but for magnetic metals and some other magnets set the film's thinning and inner displacements and each slab's far face, which DFT holds as they are. r²SCAN+rVV10 in our DFT code (PAW, 480 eV, dipole correction) relaxed up to 6 Å on each side of the interface, and the same atoms of each slab alone, for up to three pairs of endings. The values are those of the pair with the highest work of separation less the cost of its two cuts, which is the potential's less what the bare slabs gain in DFT. Band edges are those of the unstrained bulk crystals in HSE06, plus any spin–orbit shift from r²SCAN in VASP, lined up by the atoms' potentials in each slab's middle, and followed to the interface along any field there.", "check_against_measurements": {"summary": "The valence offsets were compared with published measurements on 103 pairs, whatever face was measured, and the conduction offsets on 40, many of them derived from measured gaps. They were 0.91 and 0.93 eV off (root mean square). Half of the valence offsets were within 0.38 eV, but 19 missed by over 1 eV, and the worst by 3.9 eV. Sorted afterwards, those with a face that is said to be made neutral by a partly filled plane, or with a warning of a field, did no better than predicting no change, and those with a gap of over 6 eV were about 1.2 eV off. The work and the dipole are unchecked. About a fifth of the library was added after this comparison: most of its magnets, ordered alloys and semimetals, every crystal of over 24 atoms, and those with Pr, Nd or a noble gas.", "properties": {"valence offset": {"bar": "missed, with a mean error in a change of 0.92 eV, against a bar of 0.35 and 1.76 for predicting no change", "least_change_taken_as_resolved": "0.95 eV"}, "conduction offset": {"bar": "missed, with a mean error in a change of 0.70 eV, against a bar of 0.35 and 1.42 for predicting no change", "least_change_taken_as_resolved": "0.95 eV"}}}, "warnings": ["Nothing tests how far the two crystals would react in time, or whether this interface could be grown. Other faces, endings or oxygen contents can give very different values."], "caution": "Some of these results are doubtful; see the notes after them.", "substrate": {"formula": "CaIr2P2", "space_group": "P3_221", "lattice_lengths_A": [6.59, 6.59, 7.04], "face": "(10-10)", "cells_in_the_ending": 1, "outer_planes_before_relaxing": "Ir, Ca at 0.7 Å, P at 1.0 Å, P at 1.7 Å (the cut goes through a plane of Ir₂, and leaves it partly filled, with Ir)", "on_the_relaxed_bare_face": "each element's outermost atom lies at a depth of 0.0 Å for Ir, 0.7 Å for Ca and 0.8 Å for P", "hse06_gap_eV": 0.67, "r2scan_rvv10_gap_without_spin_orbit_coupling_eV": 0.55, "spin_orbit_coupling_included": true, "bare_ionisation_energy_eV": 3.65, "bare_electron_affinity_eV": 2.97}, "film": {"formula": "BeSiN2", "space_group": "Pna2_1", "lattice_lengths_A": [4.969, 5.739, 4.672], "face": "(010)", "cells_in_the_ending": 1, "outer_planes_before_relaxing": "BeSiN₂, BeSiN₂ at 1.5 Å, BeSiN₂ at 2.9 Å", "on_the_relaxed_bare_face": "each element's outermost atom lies at a depth of 0.0 Å for N, 0.2 Å for Si and 0.2 Å for Be", "note": "The lattice lengths are the unstrained crystal's, and the bare levels the strained film's.", "hse06_gap_eV": 6.5, "r2scan_rvv10_gap_without_spin_orbit_coupling_eV": 5.76, "spin_orbit_coupling_included": false, "bare_ionisation_energy_eV": 7.61, "bare_electron_affinity_eV": 1.11}, "fit": "2 cells of BeSiN₂(010) on 1 of CaIr₂P₂(10-10), with [10-1] along [1-210], in 46.4 Å² and 156 atoms; the film is strained by +4.6% and −4.5% in the plane and +0.5% along its normal", "values": {"valence_offset_eV": -2.08, "conduction_offset_eV": 3.75, "work_of_separation_J_per_m2": 1.73, "shortest_distance_across_A": 2.09, "interface_dipole_eV": 1.89, "alignment": "straddling (type I), with the lower conduction edge in CaIr₂P₂ and the higher valence edge in CaIr₂P₂"}, "standard_errors": {}, "definitions": {"valence_offset_eV": "The film's valence edge less the substrate's.", "conduction_offset_eV": "The film's conduction edge less the substrate's.", "work_of_separation_J_per_m2": "The energy to part the interface into two relaxed slabs, with the film still strained.", "shortest_distance_across_A": "The shortest distance between an atom of the substrate and one of the film.", "interface_dipole_eV": "How far joining raises the film's levels against the substrate's, from where a common vacuum level puts them."}, "search": ["the learned potential PET-MAD, with D3's dispersion, relaxed 64 placings of 2 pairs of endings, and has a work of separation of 1.86 J/m² for this one", "CaIr₂P₂ ends, before relaxing and in one cell of its face, in Ir, Ca at 0.7 Å, P at 1.0 Å, P at 1.7 Å (the cut goes through a plane of Ir₂, and leaves it partly filled, with Ir)", "BeSiN₂ ends, before relaxing and in one cell of its face, in BeSiN₂, BeSiN₂ at 1.5 Å, BeSiN₂ at 2.9 Å"], "other_endings": ["in the same DFT with BeSiN₂ ending in another arrangement of the same planes, which ranks 0.12 J/m² behind: valence offset −2.49 eV, conduction offset +3.34 eV, dipole +1.63 eV and work of separation 1.51 J/m², with a bare ionisation energy of 7.76 eV for BeSiN₂ and N–Ir nearest across (its joined cell's furthest atom, of Ca, moved 1.14 Å; less sure, for states deep in a bare slab's gap)"], "bonding": "shortest distance across 2.09 Å (N–Ir, the film's atom first); contacts within 1.17 times their covalent radii and 0.7 Å of both atoms' shortest: N–Ir 2.2 per nm² at 2.09 Å, Si–Ir 2.2 per nm² at 2.39 Å, N–Ca 4.3 per nm² at 2.46–2.57 Å, Be–Ca 2.2 per nm² at 2.59 Å, Si–Ca 2.2 per nm² at 3.01 Å", "structure": {"cell_A": [[6.59, 0.0, 0.0], [0.0, 7.04, 0.0], [0.0, 0.0, 53.76]], "symbols": "Ir Ca P P Ir P Ca Ir Ir P Ir P P Ca Ir Ir Ca P P Ir P Ca Ir Ir P Ir P P Ca Ir Ir Ca P P Ir P Ca Ir Ir P Ir P P Ca Ir Ir Ca P P Ir P Ca Ir Ir P Ir P P Ca Ir N Si Be N N Be Si N N Si Be N N Be Si N N Si Be N N Be Si N N Si Be N N Be Si N N Si Be N N Be Si N N Si Be N N Be Si N N Si Be N N Be Si N N Si Be N N Be Si N N Si Be N N Be Si N N Si Be N N Be Si N N Si Be N N Be Si N N Si Be N N Be Si N", "substrate_atoms": 60, "positions_from_the_learned_potential_A": [[1.98, 5.87, 6.85], [4.63, 6.99, 7.51], [3.18, 4.25, 7.67], [1.87, 0.38, 8.31], [2.93, 2.34, 8.91], [5.25, 2.69, 8.8], [0.81, 4.68, 9.48], [4.32, 4.68, 9.69], [0.17, 1.18, 9.63], [5.24, 6.74, 10.3], [2.91, 7.04, 10.44], [1.85, 2.03, 10.94], [2.93, 4.99, 11.55], [4.68, 2.37, 11.79], [4.89, 5.87, 12.39], [1.6, 3.52, 12.57], [1.3, 0.0, 13.07], [6.23, 4.39, 13.39], [5.09, 0.3, 14.05], [6.14, 2.35, 14.55], [1.86, 2.65, 14.67], [3.98, 4.69, 15.33], [0.9, 4.69, 15.33], [3.4, 1.17, 15.33], [1.86, 6.74, 15.99], [6.14, 0.0, 16.11], [5.09, 2.05, 16.61], [6.23, 5.0, 17.27], [1.3, 2.35, 17.59], [1.6, 5.87, 18.09], [4.89, 3.52, 18.27], [4.6, 0.0, 18.78], [2.93, 4.39, 19.1], [1.8, 0.3, 19.76], [2.85, 2.35, 20.26], [5.15, 2.65, 20.38], [0.69, 4.69, 21.04], [4.19, 4.69, 21.04], [0.1, 1.17, 21.04], [5.15, 6.74, 21.69], [2.85, 0.0, 21.81], [1.8, 2.05, 22.32], [2.93, 5.0, 22.98], [4.6, 2.35, 23.3], [4.89, 5.87, 23.8], [1.59, 3.54, 23.98], [1.34, 7.02, 24.55], [6.22, 4.41, 24.84], [5.1, 0.31, 25.41], [6.17, 2.33, 25.86], [1.89, 2.65, 26.09], [4.08, 4.68, 26.91], [0.98, 4.71, 26.74], [3.4, 1.11, 26.68], [1.86, 6.68, 27.5], [6.14, 7.04, 27.42], [5.14, 1.97, 27.97], [6.32, 5.23, 28.89], [1.44, 2.26, 28.97], [4.89, 3.49, 29.46], [3.28, 2.04, 46.91], [2.32, 0.74, 46.67], [4.79, 1.57, 46.68], [2.73, 6.16, 46.84], [1.11, 0.89, 45.49], [3.16, 3.09, 45.56], [0.47, 2.49, 45.47], [1.62, 3.84, 45.45], [2.78, 6.11, 44.03], [4.83, 1.32, 44.01], [2.07, 0.71, 43.97], [3.3, 2.08, 43.99], [1.66, 3.84, 42.59], [0.42, 2.48, 42.59], [3.19, 3.08, 42.57], [1.12, 0.82, 42.56], [3.28, 2.06, 41.16], [2.11, 0.73, 41.14], [4.83, 1.31, 41.13], [2.8, 6.18, 41.12], [1.15, 0.9, 39.71], [3.18, 3.08, 39.7], [0.47, 2.49, 39.69], [1.62, 3.83, 39.67], [2.77, 6.1, 38.28], [4.83, 1.32, 38.26], [2.07, 0.71, 38.24], [3.3, 2.08, 38.23], [1.66, 3.84, 36.83], [0.42, 2.48, 36.82], [3.19, 3.08, 36.8], [1.12, 0.82, 36.79], [3.28, 2.05, 35.39], [2.11, 0.73, 35.38], [4.83, 1.3, 35.38], [2.79, 6.18, 35.37], [1.14, 0.9, 33.95], [3.19, 3.06, 33.95], [0.46, 2.49, 33.97], [1.63, 3.82, 33.92], [2.74, 6.11, 32.53], [4.84, 1.27, 32.48], [2.06, 0.7, 32.4], [3.32, 2.04, 32.48], [1.62, 3.66, 31.12], [0.6, 2.37, 31.44], [3.26, 3.16, 31.16], [1.07, 0.89, 30.98], [6.57, 5.56, 46.91], [5.61, 4.26, 46.67], [1.49, 5.09, 46.68], [6.02, 2.64, 46.84], [4.4, 4.41, 45.49], [6.46, 6.61, 45.56], [3.76, 6.01, 45.47], [4.92, 0.32, 45.45], [6.07, 2.59, 44.03], [1.54, 4.84, 44.01], [5.37, 4.24, 43.97], [0.0, 5.6, 43.99], [4.96, 0.32, 42.59], [3.71, 6.0, 42.59], [6.48, 6.6, 42.57], [4.41, 4.34, 42.56], [6.57, 5.58, 41.16], [5.41, 4.25, 41.14], [1.54, 4.83, 41.13], [6.09, 2.66, 41.12], [4.45, 4.42, 39.71], [6.48, 6.6, 39.7], [3.76, 6.01, 39.69], [4.92, 0.31, 39.67], [6.07, 2.58, 38.28], [1.53, 4.84, 38.26], [5.36, 4.23, 38.24], [0.01, 5.6, 38.23], [4.96, 0.32, 36.83], [3.71, 6.0, 36.82], [6.48, 6.6, 36.8], [4.41, 4.34, 36.79], [6.58, 5.58, 35.39], [5.41, 4.25, 35.39], [1.54, 4.83, 35.37], [6.08, 2.66, 35.38], [4.45, 4.42, 33.97], [6.49, 6.6, 33.92], [3.75, 6.01, 33.95], [4.93, 0.28, 33.93], [6.04, 2.58, 32.57], [1.54, 4.8, 32.45], [5.4, 4.27, 32.5], [0.04, 5.59, 32.4], [4.92, 0.22, 31.12], [3.92, 6.02, 31.35], [6.51, 6.67, 30.98], [4.35, 4.48, 31.21]], "relaxed_positions_A": [[1.98, 5.87, 6.85], [4.63, 6.99, 7.51], [3.18, 4.25, 7.67], [1.87, 0.38, 8.31], [2.93, 2.34, 8.91], [5.25, 2.69, 8.8], [0.81, 4.68, 9.48], [4.32, 4.68, 9.69], [0.17, 1.18, 9.63], [5.24, 6.74, 10.3], [2.91, 7.04, 10.44], [1.85, 2.03, 10.94], [2.93, 4.99, 11.55], [4.68, 2.37, 11.79], [4.89, 5.87, 12.39], [1.6, 3.52, 12.57], [1.3, 0.0, 13.07], [6.23, 4.39, 13.39], [5.09, 0.3, 14.05], [6.14, 2.35, 14.55], [1.86, 2.65, 14.67], [3.98, 4.69, 15.33], [0.9, 4.69, 15.33], [3.4, 1.17, 15.33], [1.86, 6.74, 15.99], [6.14, 0.0, 16.11], [5.09, 2.05, 16.61], [6.23, 5.0, 17.27], [1.3, 2.35, 17.59], [1.6, 5.87, 18.09], [4.89, 3.52, 18.27], [4.6, 0.0, 18.78], [2.93, 4.39, 19.1], [1.8, 0.3, 19.76], [2.85, 2.35, 20.26], [5.15, 2.65, 20.38], [0.69, 4.69, 21.04], [4.19, 4.69, 21.04], [0.1, 1.17, 21.04], [5.15, 6.74, 21.69], [2.85, 0.0, 21.81], [1.8, 2.05, 22.32], [2.93, 5.0, 22.98], [4.6, 2.35, 23.3], [4.89, 5.87, 23.8], [1.59, 3.53, 23.98], [1.31, 7.0, 24.52], [6.24, 4.4, 24.85], [5.08, 0.3, 25.43], [6.14, 2.32, 25.9], [1.86, 2.65, 26.09], [4.06, 4.67, 26.92], [0.93, 4.69, 26.84], [3.39, 1.1, 26.71], [1.82, 6.7, 27.48], [6.12, 7.03, 27.45], [5.1, 1.98, 27.97], [6.33, 5.19, 28.91], [1.38, 2.29, 28.98], [4.91, 3.45, 29.52], [3.24, 2.07, 46.95], [2.29, 0.77, 46.71], [4.75, 1.6, 46.72], [2.7, 6.19, 46.87], [1.07, 0.93, 45.53], [3.13, 3.12, 45.59], [0.43, 2.53, 45.5], [1.59, 3.87, 45.48], [2.74, 6.14, 44.06], [4.8, 1.36, 44.04], [2.04, 0.75, 44.01], [3.26, 2.11, 44.03], [1.63, 3.88, 42.63], [0.39, 2.51, 42.62], [3.15, 3.11, 42.61], [1.08, 0.86, 42.59], [3.24, 2.1, 41.19], [2.08, 0.76, 41.18], [4.8, 1.35, 41.17], [2.77, 6.22, 41.16], [1.12, 0.93, 39.74], [3.15, 3.11, 39.73], [0.43, 2.52, 39.73], [1.59, 3.86, 39.71], [2.74, 6.14, 38.31], [4.8, 1.36, 38.29], [2.03, 0.75, 38.28], [3.27, 2.12, 38.27], [1.63, 3.88, 36.87], [0.39, 2.51, 36.86], [3.15, 3.11, 36.84], [1.08, 0.86, 36.82], [3.25, 2.09, 35.42], [2.07, 0.76, 35.41], [4.8, 1.34, 35.4], [2.76, 6.21, 35.4], [1.11, 0.93, 33.97], [3.16, 3.1, 33.98], [0.43, 2.52, 33.99], [1.6, 3.86, 33.94], [2.71, 6.14, 32.54], [4.81, 1.3, 32.5], [2.03, 0.73, 32.42], [3.29, 2.08, 32.51], [1.58, 3.69, 31.13], [0.55, 2.41, 31.44], [3.22, 3.2, 31.19], [1.05, 0.92, 30.99], [6.54, 5.59, 46.95], [5.58, 4.29, 46.71], [1.46, 5.12, 46.72], [5.99, 2.67, 46.87], [4.37, 4.45, 45.53], [6.42, 6.64, 45.59], [3.73, 6.05, 45.5], [4.89, 0.35, 45.48], [6.04, 2.62, 44.06], [1.5, 4.88, 44.04], [5.34, 4.27, 44.01], [-0.03, 5.63, 44.03], [4.92, 0.36, 42.63], [3.68, 6.03, 42.62], [6.45, 6.63, 42.61], [4.38, 4.38, 42.59], [6.54, 5.62, 41.19], [5.37, 4.28, 41.18], [1.51, 4.87, 41.17], [6.06, 2.7, 41.16], [4.42, 4.45, 39.74], [6.44, 6.63, 39.73], [3.73, 6.04, 39.73], [4.89, 0.34, 39.71], [6.03, 2.62, 38.31], [1.5, 4.88, 38.29], [5.33, 4.27, 38.28], [-0.02, 5.64, 38.27], [4.92, 0.36, 36.87], [3.68, 6.03, 36.86], [6.45, 6.63, 36.84], [4.38, 4.38, 36.82], [6.55, 5.62, 35.42], [5.37, 4.29, 35.42], [1.51, 4.87, 35.39], [6.05, 2.69, 35.41], [4.42, 4.45, 33.99], [6.46, 6.63, 33.95], [3.72, 6.04, 33.97], [4.9, 0.32, 33.95], [6.0, 2.62, 32.58], [1.51, 4.83, 32.47], [5.37, 4.3, 32.51], [0.0, 5.62, 32.41], [4.89, 0.27, 31.13], [3.87, 6.05, 31.34], [6.48, 6.71, 31.0], [4.31, 4.51, 31.21]], "largest_force_eV_per_A": 0.055}, "notes_on_the_results": {"warnings": ["Alone, the slab of CaIr₂P₂ has states deep in its gap, as a face that isn't fully reconstructed does. Its bare levels, the dipole and the work may therefore be far from a real surface's, and so may the line-up where the crystals hardly bond.", "The joined cell has next to no gap in r²SCAN, so the offsets depend on how the states there are filled."]}, "run_times": ["structure search with the learned potential PET-MAD and D3 (156 atoms): 581 s on 16 vCPUs (AMD EPYC).", "r²SCAN+rVV10 potentials and edges of a bulk crystal in our DFT code, 2 runs (15 to 16 atoms): 6 to 7 s each on 16 vCPUs (AMD EPYC).", "HSE06 band edges of a bulk crystal in our DFT code (15 atoms): 17 s on 60 vCPUs (AMD EPYC).", "HSE06 band edges of a bulk crystal in our DFT code (16 atoms): 7 s on 16 vCPUs (AMD EPYC).", "r²SCAN+rVV10 relaxation of a slab in our DFT code, 5 runs (60 to 156 atoms): 54 to 447 s each on 16 vCPUs (AMD EPYC, Intel Xeon).", "r²SCAN+rVV10 single point of a slab in our DFT code, 5 runs (60 to 156 atoms): 37 to 155 s each on 16 vCPUs (AMD EPYC)."]}